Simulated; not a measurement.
{"material": "Pnma PdSi(011) on C2/c SnNb₂O₆(100)", "family": "metals on semiconductors and insulators", "design": {"substrate": "SnNb2O6", "film": "PdSi", "fit": 1}, "method": "One abrupt interface between two stoichiometric slabs in vacuum, at 0 K, with the film strained to the substrate. Indices are on the axes of each space group's standard setting. Each crystal was relaxed beforehand in r²SCAN+rVV10 in VASP. The learned potential PET-MAD ranked its faces and endings, and with D3 chose the arrangement, and but for magnetic metals and some other magnets set the film's thinning and inner displacements and each slab's far face, which DFT holds as they are. r²SCAN+rVV10 in our DFT code (PAW, 480 eV, dipole correction) relaxed up to 6 Å on each side of the interface, and the same atoms of each slab alone, for up to three pairs of endings. The values are those of the pair with the highest work of separation less the cost of its two cuts, which is the potential's less what the bare slabs gain in DFT. Band edges are those of the unstrained bulk crystals in HSE06, plus any spin–orbit shift from r²SCAN in VASP, lined up by the atoms' potentials in each slab's middle, and followed to the interface along any field there.", "check_against_measurements": {"summary": "The barriers were compared with published measurements on 249 pairs, whatever face was measured and with a pair's two barriers related by its measured gap, and were 0.45 eV off for electrons and 0.53 for holes (root mean square), with the largest misses on wide gaps. Their differences between two substrates under one metal beat predicting none, though for electrons only narrowly without the gaps of over 5 eV, but those between two metals on one substrate didn't: they were 0.44 eV off against 0.38, though 70% of those measured at 0.2 eV or more had the right sign. The works were compared with those of 62 pairs, mostly from liquid drops on ceramics or glass and then raised by 28% (the median by which the solid metals' calculated surface energies exceed their liquids' measured surface tensions), and were 0.76 J/m² too high on average, most of all on nitrides, SiC and diamond, and their differences were worse than predicting none (1.04 against 0.54 J/m²). The dipole is unchecked. Where two metals' barriers were calculated to differ by 0.65 eV or more, the measured difference was typically a third of that, so a ranking of metals is the calculation's, and may not hold in real contacts. The 25 electron barriers that were calculated at 0.6 eV or less, with 1.5 eV or more for holes, were 0.5 eV too low on average. About a fifth of the library was added after this comparison: most of its magnets, ordered alloys and semimetals, every crystal of over 24 atoms, and those with Pr, Nd or a noble gas. Eleven electron barriers with those metals, seven of them Cr's, were then 0.77 eV off, or 0.43 without Cr on BN, which was 2.2 eV too low. Three more were stopped unfinished.", "properties": {"electron barrier": {"bar": "missed, with an error in a change of substrate of 0.63 eV, against a bar of 0.40 and 1.31 for predicting no change", "least_change_taken_as_resolved": "0.65 eV"}, "hole barrier": {"bar": "missed, with an error in a change of substrate of 0.80 eV, against a bar of 0.40 and 1.71 for predicting no change", "least_change_taken_as_resolved": "0.8 eV"}}, "failed": {"a barrier's change between two metals on one substrate": "an error of 0.44 eV, against a bar of 0.40 and 0.38 for predicting no change", "work of separation": "an error in a change of 1.04 J/m², against a bar of 0.45 and 0.54 for predicting no change"}}, "known_limit": "Against measurements of liquid metals on crystals with a gap, this method's works of separation did worse than predicting no change. They are those of ideal, clean faces, and can be many times the measured ones, above all on diamond, SiC and nitrides. Our DFT code often warns that a k-mesh, which is shifted off Γ, lacks the crystal's symmetry. For 107 bulk crystals with that warning, the HSE06 gaps were within 0.1 eV of VASP's. Its effect on the slabs is untested.", "warnings": ["Nothing tests how far the two crystals would react in time, or whether this interface could be grown. Other faces, endings or oxygen contents can give very different values."], "caution": "Some of these results are doubtful; see the notes after them.", "substrate": {"formula": "SnNb2O6", "space_group": "C2/c", "lattice_lengths_A": [17.081, 4.876, 5.55], "face": "(100)", "cells_in_the_ending": 1, "outer_planes_before_relaxing": "Sn, O₂ at 1.2 Å, O₂ at 2.4 Å, Nb₂ at 2.9 Å (the cut goes through a plane of Sn₂, and leaves it partly filled, with Sn)", "on_the_relaxed_bare_face": "each element's outermost atom lies at a depth of 0.0 Å for Sn, 0.8 Å for O and 2.4 Å for Nb", "hse06_gap_eV": 2.48, "r2scan_rvv10_gap_without_spin_orbit_coupling_eV": 1.91, "spin_orbit_coupling_included": true, "bare_ionisation_energy_eV": 5.57, "bare_electron_affinity_eV": 3.09}, "film": {"formula": "PdSi", "space_group": "Pnma", "lattice_lengths_A": [5.599, 3.411, 6.148], "face": "(011)", "cells_in_the_ending": 1, "outer_planes_before_relaxing": "Si₂, Pd₂ at 0.8 Å, Pd₂ at 1.1 Å, Si₂ at 1.9 Å", "on_the_relaxed_bare_face": "each element's outermost atom lies at a depth of 0.0 Å for Si and 0.8 Å for Pd", "note": "The lattice lengths are the unstrained crystal's, and the bare levels the strained film's.", "bare_work_function_eV": 4.81}, "fit": "2 cells of PdSi(011) on 3 of SnNb₂O₆(100), with [100] along [001], in 81.2 Å² and 226 atoms; the film is strained by +4.0% and −0.9% in the plane and −1.4% along its normal", "values": {"electron_barrier_eV": 0.6, "hole_barrier_eV": 1.88, "work_of_separation_J_per_m2": 0.95, "shortest_distance_across_A": 1.67, "interface_dipole_eV": 1.12}, "standard_errors": {}, "definitions": {"electron_barrier_eV": "The substrate's conduction edge less the Fermi level.", "hole_barrier_eV": "The Fermi level less the substrate's valence edge.", "work_of_separation_J_per_m2": "The energy to part the interface into two relaxed slabs, with the film still strained.", "shortest_distance_across_A": "The shortest distance between an atom of the substrate and one of the film.", "interface_dipole_eV": "How far joining raises the film's levels against the substrate's, from where a common vacuum level puts them."}, "search": ["the learned potential PET-MAD, with D3's dispersion, relaxed 32 placings, and has a work of separation of 0.95 J/m² for this one", "SnNb₂O₆ ends, before relaxing and in one cell of its face, in Sn, O₂ at 1.2 Å, O₂ at 2.4 Å, Nb₂ at 2.9 Å (the cut goes through a plane of Sn₂, and leaves it partly filled, with Sn)", "PdSi ends, before relaxing and in one cell of its face, in Si₂, Pd₂ at 0.8 Å, Pd₂ at 1.1 Å, Si₂ at 1.9 Å"], "other_endings": [], "bonding": "shortest distance across 1.67 Å (Si–O, the film's atom first); contacts within 1.17 times their covalent radii and 0.7 Å of both atoms' shortest: Si–O 2.5 per nm² at 1.67–1.68 Å, Pd–Sn 6.2 per nm² at 2.66–2.96 Å, Si–Sn 2.5 per nm² at 2.68–2.84 Å", "structure": {"cell_A": [[0.0, 5.55, 0.0], [-14.629, 0.0, 0.0], [0.0, 0.0, 50.4]], "symbols": "Sn O O O O Nb Nb O O O O Nb Nb O O O O Sn Sn O O O O Nb Nb O O O O Nb Nb O O O O Sn Sn O O O O Nb Nb O O O O Nb Nb O O O O Sn Sn O O O O Nb Nb O O O O Nb Nb O O O O Sn Sn O O O O Nb Nb O O O O Nb Nb O O O O Sn Sn O O O O Nb Nb O O O O Nb Nb O O O O Sn Sn O O O O Nb Nb O O O O Nb Nb O O O O Sn Sn O O O O Nb Nb O O O O Nb Nb O O O O Sn Sn O O O O Nb Nb O O O O Nb Nb O O O O Sn Si Si Pd Pd Pd Pd Si Si Si Si Pd Pd Pd Pd Si Si Si Si Pd Pd Pd Pd Si Si Si Si Pd Pd Pd Pd Si Si Si Si Pd Pd Pd Pd Si Si Si Si Pd Pd Pd Pd Si Si Si Si Pd Pd Pd Pd Si Si Si Si Pd Pd Pd Pd Si Si", "substrate_atoms": 162, "positions_from_the_learned_potential_A": [[-8.75, 0.71, 7.03], [-7.78, 4.57, 7.8], [-7.14, 1.7, 7.92], [-9.64, 2.81, 8.97], [-4.96, 0.15, 8.88], [-8.49, 4.15, 9.43], [-6.22, 1.46, 9.47], [-7.57, 0.39, 10.36], [-7.04, 3.18, 10.33], [-9.5, 4.39, 11.34], [-5.16, 1.6, 11.4], [-8.58, 0.62, 12.24], [-6.05, 3.4, 12.24], [-7.52, 2.05, 12.7], [-7.11, 4.83, 12.7], [-9.37, 0.19, 13.89], [-5.26, 2.97, 13.89], [-6.02, 1.09, 15.13], [-8.61, 3.86, 15.13], [-5.26, 4.76, 16.37], [-9.37, 1.98, 16.37], [-7.11, 2.9, 17.57], [-7.52, 0.12, 17.57], [-6.05, 4.33, 18.02], [-8.58, 1.55, 18.02], [-5.18, 0.59, 18.87], [-9.45, 3.37, 18.87], [-7.01, 4.51, 19.93], [-7.62, 1.73, 19.93], [-6.14, 0.77, 20.78], [-8.48, 3.55, 20.78], [-5.08, 2.2, 21.24], [-9.55, 4.98, 21.24], [-6.93, 0.34, 22.43], [-7.7, 3.12, 22.43], [-8.46, 1.24, 23.67], [-6.17, 4.01, 23.67], [-7.7, 4.91, 24.91], [-6.93, 2.13, 24.91], [-9.55, 3.05, 26.11], [-5.08, 0.27, 26.11], [-8.51, 4.51, 26.53], [-6.14, 1.69, 26.54], [-7.62, 0.74, 27.48], [-7.06, 3.5, 27.41], [-9.54, 4.75, 28.42], [-5.2, 1.92, 28.46], [-8.57, 0.89, 29.38], [-5.99, 3.66, 29.17], [-7.56, 2.32, 29.83], [-7.32, 4.96, 29.83], [-9.54, 0.76, 31.1], [-5.37, 3.3, 30.87], [-7.94, 3.81, 31.75], [-3.87, 0.71, 7.03], [-2.9, 4.57, 7.8], [-2.26, 1.7, 7.92], [-4.77, 2.81, 8.97], [-0.08, 0.15, 8.88], [-3.61, 4.15, 9.43], [-1.34, 1.46, 9.47], [-2.69, 0.39, 10.36], [-2.16, 3.18, 10.33], [-4.62, 4.39, 11.34], [-0.28, 1.6, 11.4], [-3.71, 0.62, 12.24], [-1.17, 3.4, 12.24], [-2.64, 2.05, 12.7], [-2.24, 4.83, 12.7], [-4.49, 0.19, 13.89], [-0.39, 2.97, 13.89], [-1.14, 1.09, 15.13], [-3.74, 3.86, 15.13], [-0.39, 4.76, 16.37], [-4.49, 1.98, 16.37], [-2.24, 2.9, 17.57], [-2.64, 0.12, 17.57], [-1.17, 4.33, 18.02], [-3.71, 1.55, 18.02], [-0.31, 0.59, 18.87], [-4.57, 3.37, 18.87], [-2.13, 4.51, 19.93], [-2.75, 1.73, 19.93], [-1.27, 0.77, 20.78], [-3.61, 3.55, 20.78], [-0.2, 2.2, 21.24], [-4.67, 4.98, 21.24], [-2.05, 0.34, 22.43], [-2.83, 3.12, 22.43], [-3.58, 1.24, 23.67], [-1.3, 4.01, 23.67], [-2.83, 4.91, 24.91], [-2.05, 2.13, 24.91], [-4.67, 3.05, 26.11], [-0.2, 0.27, 26.11], [-3.58, 4.47, 26.55], [-1.27, 1.71, 26.55], [-2.72, 0.72, 27.41], [-2.11, 3.49, 27.42], [-4.58, 4.69, 28.44], [-0.25, 1.85, 28.55], [-3.66, 0.93, 29.33], [-1.13, 3.66, 29.36], [-2.65, 2.42, 29.85], [-2.17, 5.13, 29.77], [-4.39, 0.36, 30.86], [-0.17, 3.45, 30.92], [-3.64, 3.98, 31.78], [-13.63, 0.71, 7.03], [-12.65, 4.57, 7.8], [-12.02, 1.7, 7.92], [-14.52, 2.81, 8.97], [-9.83, 0.15, 8.88], [-13.36, 4.15, 9.43], [-11.09, 1.46, 9.47], [-12.44, 0.39, 10.36], [-11.92, 3.18, 10.33], [-14.38, 4.39, 11.34], [-10.03, 1.6, 11.4], [-13.46, 0.62, 12.24], [-10.92, 3.4, 12.24], [-12.39, 2.05, 12.7], [-11.99, 4.83, 12.7], [-14.24, 0.19, 13.89], [-10.14, 2.97, 13.89], [-10.89, 1.09, 15.13], [-13.49, 3.86, 15.13], [-10.14, 4.76, 16.37], [-14.24, 1.98, 16.37], [-11.99, 2.9, 17.57], [-12.39, 0.12, 17.57], [-10.92, 4.33, 18.02], [-13.46, 1.55, 18.02], [-10.06, 0.59, 18.87], [-14.32, 3.37, 18.87], [-11.88, 4.51, 19.93], [-12.5, 1.73, 19.93], [-11.02, 0.77, 20.78], [-13.36, 3.55, 20.78], [-9.96, 2.2, 21.24], [-14.43, 4.98, 21.24], [-11.8, 0.34, 22.43], [-12.58, 3.12, 22.43], [-13.33, 1.24, 23.67], [-11.05, 4.01, 23.67], [-12.58, 4.91, 24.91], [-11.8, 2.13, 24.91], [-14.43, 3.05, 26.11], [-9.96, 0.27, 26.11], [-13.37, 4.48, 26.56], [-11.03, 1.72, 26.55], [-12.45, 0.73, 27.55], [-11.91, 3.48, 27.43], [-14.32, 4.69, 28.47], [-10.05, 1.91, 28.5], [-13.46, 0.83, 29.38], [-10.79, 3.63, 29.28], [-12.32, 2.25, 29.98], [-12.15, 4.86, 29.96], [-14.15, 0.64, 31.21], [-9.88, 3.55, 30.86], [-12.87, 3.59, 31.6], [-9.45, 4.18, 43.37], [-13.11, 3.31, 43.37], [-11.66, 5.13, 42.67], [-0.68, 2.36, 42.67], [-14.59, 5.07, 42.4], [-10.93, 2.42, 42.4], [-9.44, 0.58, 41.85], [-13.1, 1.36, 41.84], [-10.94, 4.15, 40.61], [-14.6, 3.34, 40.61], [-13.14, 5.16, 39.88], [-9.49, 2.32, 39.89], [-1.49, 5.12, 39.6], [-12.46, 2.37, 39.6], [-10.99, 0.55, 38.86], [-0.02, 1.39, 38.86], [-12.59, 4.16, 37.72], [-8.98, 3.32, 37.74], [-0.11, 5.17, 36.97], [-11.15, 2.32, 36.97], [-10.49, 5.09, 36.72], [-14.07, 2.38, 36.65], [-12.6, 0.56, 35.84], [-9.02, 1.37, 36.01], [-14.09, 4.24, 34.72], [-10.51, 3.23, 34.71], [-8.99, 5.05, 34.34], [-12.68, 2.34, 33.98], [-11.92, 5.18, 33.66], [-0.92, 2.41, 33.92], [-14.19, 0.68, 32.88], [-10.04, 0.88, 32.66], [-2.14, 4.18, 43.37], [-5.8, 3.31, 43.37], [-4.34, 5.13, 42.67], [-8.0, 2.36, 42.67], [-7.27, 5.07, 42.4], [-3.62, 2.42, 42.4], [-2.13, 0.58, 41.85], [-5.78, 1.36, 41.84], [-3.63, 4.15, 40.61], [-7.29, 3.34, 40.61], [-5.83, 5.16, 39.88], [-2.17, 2.32, 39.89], [-8.8, 5.12, 39.6], [-5.15, 2.37, 39.6], [-3.67, 0.55, 38.86], [-7.33, 1.39, 38.86], [-5.27, 4.16, 37.74], [-1.56, 3.34, 37.73], [-7.5, 5.14, 37.03], [-3.77, 2.35, 37.08], [-3.09, 5.12, 36.69], [-6.82, 2.39, 36.72], [-5.33, 0.59, 36.08], [-1.62, 1.38, 35.97], [-6.77, 4.13, 34.87], [-3.09, 3.35, 34.9], [-1.62, 5.25, 34.1], [-5.31, 2.29, 34.28], [-4.54, 5.14, 34.05], [-8.28, 2.22, 33.86], [-6.76, 0.42, 33.18], [-3.16, 1.52, 33.21]], "relaxed_positions_A": [[-8.75, 0.71, 7.03], [-7.78, 4.57, 7.8], [-7.14, 1.7, 7.92], [-9.64, 2.81, 8.97], [-4.96, 0.15, 8.88], [-8.49, 4.15, 9.43], [-6.22, 1.46, 9.47], [-7.57, 0.39, 10.36], [-7.04, 3.18, 10.33], [-9.5, 4.39, 11.34], [-5.16, 1.6, 11.4], [-8.58, 0.62, 12.24], [-6.05, 3.4, 12.24], [-7.52, 2.05, 12.7], [-7.11, 4.83, 12.7], [-9.37, 0.19, 13.89], [-5.26, 2.97, 13.89], [-6.02, 1.09, 15.13], [-8.61, 3.86, 15.13], [-5.26, 4.76, 16.37], [-9.37, 1.98, 16.37], [-7.11, 2.9, 17.57], [-7.52, 0.12, 17.57], [-6.05, 4.33, 18.02], [-8.58, 1.55, 18.02], [-5.18, 0.59, 18.87], [-9.45, 3.37, 18.87], [-7.01, 4.51, 19.93], [-7.62, 1.73, 19.93], [-6.14, 0.77, 20.78], [-8.48, 3.55, 20.78], [-5.08, 2.2, 21.24], [-9.55, 4.98, 21.24], [-6.93, 0.34, 22.43], [-7.7, 3.12, 22.43], [-8.46, 1.24, 23.67], [-6.17, 4.01, 23.67], [-7.7, 4.91, 24.91], [-6.93, 2.13, 24.91], [-9.55, 3.05, 26.11], [-5.08, 0.27, 26.11], [-8.5, 4.49, 26.55], [-6.15, 1.69, 26.57], [-7.61, 0.74, 27.48], [-7.06, 3.5, 27.41], [-9.54, 4.73, 28.42], [-5.21, 1.93, 28.46], [-8.58, 0.86, 29.4], [-5.98, 3.64, 29.22], [-7.55, 2.3, 29.87], [-7.33, 4.94, 29.85], [-9.54, 0.72, 31.09], [-5.31, 3.33, 30.88], [-7.98, 3.7, 31.79], [-3.87, 0.71, 7.03], [-2.9, 4.57, 7.8], [-2.26, 1.7, 7.92], [-4.77, 2.81, 8.97], [-0.08, 0.15, 8.88], [-3.61, 4.15, 9.43], [-1.34, 1.46, 9.47], [-2.69, 0.39, 10.36], [-2.16, 3.18, 10.33], [-4.62, 4.39, 11.34], [-0.28, 1.6, 11.4], [-3.71, 0.62, 12.24], [-1.17, 3.4, 12.24], [-2.64, 2.05, 12.7], [-2.24, 4.83, 12.7], [-4.49, 0.19, 13.89], [-0.39, 2.97, 13.89], [-1.14, 1.09, 15.13], [-3.74, 3.86, 15.13], [-0.39, 4.76, 16.37], [-4.49, 1.98, 16.37], [-2.24, 2.9, 17.57], [-2.64, 0.12, 17.57], [-1.17, 4.33, 18.02], [-3.71, 1.55, 18.02], [-0.31, 0.59, 18.87], [-4.57, 3.37, 18.87], [-2.13, 4.51, 19.93], [-2.75, 1.73, 19.93], [-1.27, 0.77, 20.78], [-3.61, 3.55, 20.78], [-0.2, 2.2, 21.24], [-4.67, 4.98, 21.24], [-2.05, 0.34, 22.43], [-2.83, 3.12, 22.43], [-3.58, 1.24, 23.67], [-1.3, 4.01, 23.67], [-2.83, 4.91, 24.91], [-2.05, 2.13, 24.91], [-4.67, 3.05, 26.11], [-0.2, 0.27, 26.11], [-3.58, 4.47, 26.55], [-1.29, 1.69, 26.57], [-2.72, 0.72, 27.38], [-2.13, 3.49, 27.42], [-4.58, 4.7, 28.45], [-0.28, 1.84, 28.53], [-3.7, 0.87, 29.4], [-1.15, 3.64, 29.35], [-2.66, 2.41, 29.88], [-2.23, 5.1, 29.81], [-4.54, 0.55, 30.89], [-0.16, 3.44, 30.89], [-3.49, 3.52, 31.9], [-13.63, 0.71, 7.03], [-12.65, 4.57, 7.8], [-12.02, 1.7, 7.92], [-14.52, 2.81, 8.97], [-9.83, 0.15, 8.88], [-13.36, 4.15, 9.43], [-11.09, 1.46, 9.47], [-12.44, 0.39, 10.36], [-11.92, 3.18, 10.33], [-14.38, 4.39, 11.34], [-10.03, 1.6, 11.4], [-13.46, 0.62, 12.24], [-10.92, 3.4, 12.24], [-12.39, 2.05, 12.7], [-11.99, 4.83, 12.7], [-14.24, 0.19, 13.89], [-10.14, 2.97, 13.89], [-10.89, 1.09, 15.13], [-13.49, 3.86, 15.13], [-10.14, 4.76, 16.37], [-14.24, 1.98, 16.37], [-11.99, 2.9, 17.57], [-12.39, 0.12, 17.57], [-10.92, 4.33, 18.02], [-13.46, 1.55, 18.02], [-10.06, 0.59, 18.87], [-14.32, 3.37, 18.87], [-11.88, 4.51, 19.93], [-12.5, 1.73, 19.93], [-11.02, 0.77, 20.78], [-13.36, 3.55, 20.78], [-9.96, 2.2, 21.24], [-14.43, 4.98, 21.24], [-11.8, 0.34, 22.43], [-12.58, 3.12, 22.43], [-13.33, 1.24, 23.67], [-11.05, 4.01, 23.67], [-12.58, 4.91, 24.91], [-11.8, 2.13, 24.91], [-14.43, 3.05, 26.11], [-9.96, 0.27, 26.11], [-13.38, 4.47, 26.57], [-11.04, 1.7, 26.57], [-12.45, 0.72, 27.52], [-11.92, 3.48, 27.42], [-14.35, 4.68, 28.44], [-10.07, 1.89, 28.49], [-13.49, 0.8, 29.39], [-10.81, 3.61, 29.27], [-12.34, 2.23, 29.97], [-12.19, 4.85, 29.93], [-14.2, 0.64, 31.18], [-9.94, 3.5, 30.86], [-12.88, 3.52, 31.63], [-9.35, 4.0, 43.47], [-13.01, 3.13, 43.47], [-11.55, 4.95, 42.77], [-0.58, 2.18, 42.77], [-14.48, 4.89, 42.49], [-10.83, 2.24, 42.5], [-9.34, 0.4, 41.95], [-12.99, 1.18, 41.94], [-10.84, 3.97, 40.71], [-14.49, 3.16, 40.71], [-13.04, 4.98, 39.98], [-9.38, 2.14, 39.99], [-1.38, 4.94, 39.7], [-12.35, 2.19, 39.7], [-10.88, 0.37, 38.96], [0.09, 1.21, 38.96], [-12.48, 3.96, 37.8], [-8.87, 3.16, 37.81], [0.02, 4.98, 37.05], [-11.03, 2.15, 37.01], [-10.38, 4.92, 36.79], [-13.98, 2.2, 36.72], [-12.49, 0.42, 35.86], [-8.91, 1.17, 36.03], [-14.0, 4.05, 34.78], [-10.46, 3.1, 34.73], [-8.98, 4.91, 34.31], [-12.6, 2.19, 33.95], [-11.89, 5.05, 33.65], [-0.85, 2.24, 34.05], [-14.12, 0.57, 32.85], [-10.03, 0.81, 32.69], [-2.03, 4.0, 43.47], [-5.69, 3.13, 43.47], [-4.24, 4.95, 42.77], [-7.89, 2.18, 42.77], [-7.17, 4.89, 42.49], [-3.51, 2.24, 42.5], [-2.02, 0.4, 41.95], [-5.68, 1.18, 41.94], [-3.52, 3.97, 40.71], [-7.18, 3.16, 40.71], [-5.72, 4.98, 39.98], [-2.07, 2.14, 39.99], [-8.69, 4.94, 39.7], [-5.04, 2.19, 39.7], [-3.57, 0.37, 38.96], [-7.23, 1.21, 38.96], [-5.19, 3.95, 37.83], [-1.48, 3.19, 37.81], [-7.37, 4.97, 37.11], [-3.67, 2.15, 37.15], [-3.02, 4.93, 36.77], [-6.73, 2.21, 36.8], [-5.23, 0.41, 36.12], [-1.52, 1.16, 36.06], [-6.74, 3.96, 34.89], [-3.03, 3.18, 34.97], [-1.53, 5.06, 34.11], [-5.27, 2.12, 34.31], [-4.49, 4.95, 34.06], [-8.23, 2.08, 33.89], [-6.71, 0.28, 33.17], [-3.08, 1.29, 33.31]], "largest_force_eV_per_A": 0.072}, "notes_on_the_results": {"warnings": ["SnNb₂O₆'s bare levels, and so the dipole, are those of its partly filled plane, and may be far from a real surface's. So may the line-up, where the crystals hardly bond."]}, "run_times": ["structure search with the learned potential PET-MAD and D3 (226 atoms): 367 s on 16 vCPUs (Intel Xeon).", "r²SCAN+rVV10 potentials and edges of a bulk crystal in our DFT code (18 atoms): 25 s on 16 vCPUs (Intel Xeon).", "HSE06 band edges of a bulk crystal in our DFT code (18 atoms): 12 s on 60 vCPUs (AMD EPYC).", "r²SCAN+rVV10 relaxation of a slab in our DFT code, 4 runs (64 to 226 atoms): 124 to 4,091 s each on 16 vCPUs (Intel Xeon).", "r²SCAN+rVV10 single point of a slab in our DFT code (226 atoms): 279 s on 60 vCPUs (Intel Xeon).", "r²SCAN+rVV10 single point of a slab in our DFT code, 2 runs (64 to 162 atoms): 47 to 156 s each on 16 vCPUs (AMD EPYC)."]}